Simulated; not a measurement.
{"property": "how strain changes a point defect's energies", "host": "bixbyite Y2O3", "formula": "Y2O3", "defect": "F on a site of O paired with N on a site of O", "symbol": "F_O–N_O", "method": "Plane-wave PAW DFT, in a supercell of 160 sites with one k-point away from Γ, Gaussian smearing of 0.01 eV and no symmetry, at 0 K and without vibrations, dispersion or spin–orbit coupling. Each charge starts from its own lowest site, structure and spin, which a search of many sites, rebonded shapes and random moves had found in r²SCAN and HSE06, without strain and with an older build. HSE06 relaxed the atoms to 0.005 eV/Å without strain, and to 0.01 at each strain of the series. DD-r²SCAN and r²SCAN each moved the atoms again, without strain. Each method has its own lattice and elastic constants, and its cutoff's middle is 510 eV in HSE06, 570 eV in DD-r²SCAN and 570 eV in r²SCAN. DD-r²SCAN is a dielectric-dependent global hybrid on r²SCAN, whose 26.7% of exact exchange is the inverse of r²SCAN's optical permittivity. Each relaxed cell was searched for lower electronic states, with an open shell's net spin held. A strained one starts from the unstrained structure and magnetic order, so another form may come lower under strain. Dipoles come from the stress less the perfect supercell's, averaged over the defect's own symmetry. Charged formation energies have Kumagai and Oba's correction, with r²SCAN's static permittivity and its slope in the strain. Their dipoles take the band edge's own slope, in place of the program's estimated offset.", "known_error": "Against measurements, and as a share of their mean size, HSE06 missed the volumes of 12 dopants in Si, Ge, GaAs and diamond by 20% on average, the pressure shifts of 16 levels in Si, Ge, GaAs and InP by 19%, and the traceless dipoles of 6 defects in Si and diamond by 26%, with every clear sign right. Most of those levels' shifts are largely the band's own. No other host was checked, and so no oxide or nitride.", "definitions": "Strain and stress are positive in tension. The conventional cell's a lies along x and its b in the plane of x and y, and tensors are listed as xx, yy, zz, yz, xz and xy. The elastic dipole is minus the formation energy's slope in the strain, with the atoms' chemical potentials fixed. The relaxation volume is that energy's slope in the pressure, where 1 Å³ is 6.24 meV/GPa. It's the crystal's change of volume at a fixed number of sites. An atom's listed neighbours are only its nearest, and may leave out bonds that are over about a tenth longer. A charged defect's values depend on where its electrons go, and have the Fermi level tied to the valence band's top unless they name the conduction band. Where a strain splits either edge, dipoles and slopes take its mean, while the series takes the highest valence state and the lowest conduction one. Under biaxial strain the crystal is a film on the named plane with a free face, and under uniaxial stress a bar along the named direction with free sides, both by linear elasticity. Slopes are for the printed orientation under each equivalent plane or direction. The series takes at each sign the one that lowers the energy most, as if the defect could turn. Each charge is oriented and turned by itself, so the difference of two charges' printed slopes needn't be a level's. The values hold only for the printed form and its copies under the host's symmetry. Any form on an unlike site or along an unlike bond wasn't strained, though it can lie close in energy and have slopes of the other sign.", "notes": ["At the charge +3: In the search this pair lay above its separated parts at every Fermi level, so it isn't bound, and would last only while they can't move.", "By the search it can also take the charge -2 and +5, at which it wasn't strained.", "All the methods share a supercell and k-point that needn't have the host's symmetry. Where an unpaired electron has nearly equal orbitals to choose from, that can pick one or turn the dipole.", "In HSE06 the correction for the charge's images gives +3 Å³ of the relaxation volume of the charge +3, which is less sure for that."], "host_crystal": {"space_group": "Ia-3", "a_b_c_Å": {"HSE06": [10.587, 10.587, 10.587], "DD-r²SCAN": [10.566, 10.566, 10.566], "r²SCAN": [10.609, 10.609, 10.609]}, "volume_per_atom_Å3": {"HSE06": 14.83, "DD-r²SCAN": 14.75, "r²SCAN": 14.93}, "bulk_modulus_GPa": {"HSE06": 149, "DD-r²SCAN": 156, "r²SCAN": 149}, "elastic_constants_in_HSE06_GPa": {"C11": 226, "C12": 110, "C44": 76}, "band_gap_eV": {"HSE06": 5.69, "DD-r²SCAN": 6.87, "r²SCAN": 4.67}, "gap_under_pressure_meV_per_GPa": {"HSE06": 28.9, "DD-r²SCAN": 29.2, "r²SCAN": 27.2}, "dipole_to_add_per_unit_charge_for_the_conduction_band_in_HSE06_eV": [4.3, 4.3, 4.3, 0.0, 0.0, 0.0]}, "states": [{"charge": 3, "net_spin_μB": 1, "structure_in_HSE06": {"point_group_within_0.04_Å": "1", "in_words": "One F has 4 Y at 2.35 to 2.48 Å, and lies on a site of O, which in the perfect crystal has 4 neighbours at a mean 2.28 Å. One N has 1 O at 1.36 Å and 1 Y at 2.32 Å, and lies 0.87 Å from a site of O, which in the perfect crystal has 4 neighbours at a mean 2.28 Å. The host's other largest moves are O by 0.99 Å. The largest moments, in μB, are 0.59 on N and 0.26 on O.", "nearest_atoms_Å": ["F -0.55 0.42 1.30", "N 0.55 -0.42 -1.30", "O 1.57 -1.32 -1.32", "Y 1.08 -0.94 -3.50", "Y -1.62 2.14 2.50", "Y 1.17 -1.02 2.12", "Y -1.64 -1.09 -0.23", "Y 0.87 1.81 -0.18"]}, "Bader_charges_and_volumes_in_HSE06": "F -0.87 e and 14.2 Å³; N -0.67 e and 15.0 Å³; the perfect host's O -1.49 e and 16.2 Å³; the perfect host's Y +2.23 e and 12.8 Å³", "elastic_dipole_eV": {"HSE06": [5.0, 5.0, 12.8, 1.0, 0.0, 2.6], "DD-r²SCAN": [4.6, 4.4, 12.5, 1.0, -0.2, 2.8], "r²SCAN": [4.8, 4.6, 12.3, 1.0, 0.0, 2.7]}, "relaxation_volume_Å3": {"HSE06": 8.2, "DD-r²SCAN": 7.4, "r²SCAN": 7.8}, "relaxation_volume_with_the_Fermi_level_at_the_conduction_band_Å3": {"HSE06": 22.1, "DD-r²SCAN": 21.4, "r²SCAN": 20.8}, "slopes_of_the_formation_energy": {"meV_per_%_of_biaxial_strain": {"(0 0 1)": {"HSE06": 25, "DD-r²SCAN": 35, "r²SCAN": 30}, "(0 1 0)": {"HSE06": -129, "DD-r²SCAN": -127, "r²SCAN": -125}, "(1 0 0)": {"HSE06": -128, "DD-r²SCAN": -124, "r²SCAN": -121}}, "meV_per_%_of_strain_under_uniaxial_stress": {"[1 1 0]": {"HSE06": -22, "DD-r²SCAN": -19, "r²SCAN": -20}, "[1 -1 0]": {"HSE06": 42, "DD-r²SCAN": 48, "r²SCAN": 45}, "[1 0 -1]": {"HSE06": -52, "DD-r²SCAN": -53, "r²SCAN": -50}, "[1 0 1]": {"HSE06": -51, "DD-r²SCAN": -50, "r²SCAN": -50}, "[0 1 -1]": {"HSE06": -39, "DD-r²SCAN": -38, "r²SCAN": -37}, "[0 1 1]": {"HSE06": -64, "DD-r²SCAN": -62, "r²SCAN": -60}}}}, {"charge": 1, "net_spin_μB": 1, "structure_in_HSE06": {"point_group_within_0.04_Å": "1", "in_words": "One F has 4 Y at 2.32 to 2.53 Å, and lies on a site of O, which in the perfect crystal has 4 neighbours at a mean 2.28 Å. One N has 4 Y at 2.30 to 2.47 Å, and lies on a site of O, which in the perfect crystal has 4 neighbours at a mean 2.28 Å. The largest moments, in μB, are 0.74 on N.", "nearest_atoms_Å": ["F -0.29 0.17 1.44", "N 0.29 -0.17 -1.44", "Y 1.10 1.56 -0.16", "Y -1.36 1.90 2.56", "Y 1.38 -1.20 -3.21", "Y -1.37 -1.27 -0.21", "Y 1.43 -1.27 2.18", "Y -1.30 1.13 -2.82"]}, "Bader_charges_and_volumes_in_HSE06": "F -0.87 e and 14.2 Å³; N -1.43 e and 18.5 Å³", "elastic_dipole_eV": {"HSE06": [3.0, 3.8, 4.9, 1.2, -0.7, 0.5], "DD-r²SCAN": [2.9, 3.7, 5.0, 1.3, -0.8, 0.6], "r²SCAN": [2.7, 3.5, 4.8, 1.2, -0.7, 0.6]}, "relaxation_volume_Å3": {"HSE06": 4.2, "DD-r²SCAN": 4.0, "r²SCAN": 3.9}, "relaxation_volume_with_the_Fermi_level_at_the_conduction_band_Å3": {"HSE06": 8.8, "DD-r²SCAN": 8.6, "r²SCAN": 8.3}, "slopes_of_the_formation_energy": {"meV_per_%_of_biaxial_strain": {"(0 0 1)": {"HSE06": -20, "DD-r²SCAN": -17, "r²SCAN": -14}, "(0 1 0)": {"HSE06": -42, "DD-r²SCAN": -42, "r²SCAN": -40}, "(1 0 0)": {"HSE06": -57, "DD-r²SCAN": -57, "r²SCAN": -55}}, "meV_per_%_of_strain_under_uniaxial_stress": {"[1 1 0]": {"HSE06": -14, "DD-r²SCAN": -14, "r²SCAN": -13}, "[1 -1 0]": {"HSE06": -1, "DD-r²SCAN": 1, "r²SCAN": 2}, "[1 0 -1]": {"HSE06": -25, "DD-r²SCAN": -26, "r²SCAN": -24}, "[1 0 1], [0 1 -1]": {"HSE06": -8, "DD-r²SCAN": -8, "r²SCAN": -8}, "[0 1 1]": {"HSE06": -38, "DD-r²SCAN": -38, "r²SCAN": -37}}}}, {"charge": 0, "net_spin_μB": 0, "structure_in_HSE06": {"point_group_within_0.1_Å": "1", "in_words": "One N has 4 Y at 2.20 to 2.26 Å, and lies on a site of O, which in the perfect crystal has 4 neighbours at a mean 2.28 Å. One F has 4 Y at 2.31 to 2.52 Å, and lies on a site of O, which in the perfect crystal has 4 neighbours at a mean 2.28 Å.", "nearest_atoms_Å": ["F -1.48 -0.07 0.23", "N 1.47 0.06 -0.23", "Y 0.00 1.25 -1.33", "Y 2.87 0.88 1.33", "Y 0.38 -1.46 1.01", "Y 2.87 -1.37 -1.28", "Y -2.45 1.66 1.41", "Y -2.42 -1.50 -1.39"]}, "Bader_charges_and_volumes_in_HSE06": "N -1.93 e and 19.2 Å³; F -0.87 e and 14.1 Å³", "elastic_dipole_eV": {"HSE06": [3.6, 3.7, 3.9, -0.4, 1.2, -0.8], "DD-r²SCAN": [3.6, 3.6, 3.9, -0.5, 1.4, -0.7], "r²SCAN": [3.4, 3.5, 3.7, -0.5, 1.3, -0.7]}, "relaxation_volume_Å3": {"HSE06": 4.0, "DD-r²SCAN": 3.8, "r²SCAN": 3.8}, "slopes_of_the_formation_energy": {"meV_per_%_of_biaxial_strain": {"(0 0 1)": {"HSE06": -35, "DD-r²SCAN": -34, "r²SCAN": -32}, "(0 1 0)": {"HSE06": -38, "DD-r²SCAN": -38, "r²SCAN": -36}, "(1 0 0)": {"HSE06": -41, "DD-r²SCAN": -39, "r²SCAN": -38}}, "meV_per_%_of_strain_under_uniaxial_stress": {"[1 1 0]": {"HSE06": -5, "DD-r²SCAN": -5, "r²SCAN": -5}, "[1 -1 0]": {"HSE06": -23, "DD-r²SCAN": -22, "r²SCAN": -21}, "[1 0 -1]": {"HSE06": 0, "DD-r²SCAN": 1, "r²SCAN": 1}, "[1 0 1]": {"HSE06": -30, "DD-r²SCAN": -32, "r²SCAN": -31}, "[0 1 -1]": {"HSE06": -21, "DD-r²SCAN": -22, "r²SCAN": -21}, "[0 1 1]": {"HSE06": -12, "DD-r²SCAN": -10, "r²SCAN": -10}}}}], "levels": [{"transition": "(+3/+1)", "above_the_valence_band_eV": {"HSE06": 1.51, "DD-r²SCAN": 2.05, "r²SCAN": 0.64}, "growth_of_its_distance_from_the_valence_band_meV_per_GPa": {"HSE06": -12, "DD-r²SCAN": -11, "r²SCAN": -12}, "growth_of_its_distance_from_the_conduction_band_meV_per_GPa": {"HSE06": 41, "DD-r²SCAN": 40, "r²SCAN": 39}}, {"transition": "(+1/0)", "notes": ["These charges' lowest forms are different centres, on unlike sites, along unlike axes or with their parts exchanged. So this level and its shifts hold only if the defect can move from one to the other."], "above_the_valence_band_eV": {"HSE06": 2.13, "DD-r²SCAN": 2.97, "r²SCAN": 1.4}, "growth_of_its_distance_from_the_valence_band_meV_per_GPa": {"HSE06": -1, "DD-r²SCAN": -1, "r²SCAN": -1}, "growth_of_its_distance_from_the_conduction_band_meV_per_GPa": {"HSE06": 30, "DD-r²SCAN": 30, "r²SCAN": 28}}], "agreement_of_the_methods": "Each of the defect's volumes and slopes has 3 methods. Of the 31 that aren't close to zero, they agree on every sign, and their range is a median 6% of the largest size. They agree on the order of the charges' volumes.", "series_in_HSE06": {"hydrostatic_pressure": {"volume_change_%": [-1.5, 0.0, 1.5], "pressure_GPa": [2.31, 0.0, -2.16], "band_gap_eV": [5.75, 5.685, 5.621], "charge_+3": {"change_in_formation_energy_meV": [110, 0, -116], "the_same_at_the_conduction_band_meV": [305, 0, -309], "mean_distance_from_F_to_its_4_nearest_Y_Å": [2.392, 2.407, 2.423], "mean_distance_from_N_to_its_1_nearest_O_Å": [1.364, 1.365, 1.366]}, "charge_+1": {"change_in_formation_energy_meV": [57, 0, -58], "the_same_at_the_conduction_band_meV": [122, 0, -123], "mean_distance_from_F_to_its_4_nearest_Y_Å": [2.4, 2.416, 2.431], "mean_distance_from_N_to_its_4_nearest_Y_Å": [2.347, 2.359, 2.372]}, "charge_0": {"change_in_formation_energy_meV": [55, 0, -56], "mean_distance_from_N_to_its_4_nearest_Y_Å": [2.228, 2.238, 2.247], "mean_distance_from_F_to_its_4_nearest_Y_Å": [2.393, 2.408, 2.423]}, "(+3/+1)_above_the_valence_band_eV": [1.48, 1.506, 1.535], "(+1/0)_between_different_centres_above_the_valence_band_eV": [2.124, 2.126, 2.129]}, "biaxial_strain_on_(0 0 1)_unless_another_is_named": {"strain_%": [-2.0, -1.0, 0.0, 1.0, 2.0], "stress_GPa": [-4.82, -2.34, 0.0, 2.22, 4.31], "volume_change_per_unit_strain": 1.02, "band_gap_eV": [5.732, 5.714, 5.685, 5.617, 5.537], "rise_of_the_valence_top_beyond_its_mean_slope_meV": [33, 13, 0, 23, 56], "charge_+3": {"plane": ["(0 0 1)", "(0 0 1)", null, "(0 1 0)", "(0 1 0)"], "change_in_formation_energy_meV": [6, 5, 0, -69, -123], "the_same_at_the_conduction_band_meV": [146, 91, 0, -274, -568], "mean_distance_from_F_to_its_4_nearest_Y_Å": [2.382, 2.394, 2.407, 2.415, 2.423], "mean_distance_from_N_to_its_1_nearest_O_Å": [1.364, 1.365, 1.365, 1.367, 1.367]}, "charge_+1": {"plane": ["(0 0 1)", "(0 0 1)", null, "(1 0 0)", "(1 0 0)"], "change_in_formation_energy_meV": [48, 26, 0, -39, -75], "the_same_at_the_conduction_band_meV": [95, 55, 0, -107, -223], "mean_distance_from_F_to_its_4_nearest_Y_Å": [2.391, 2.403, 2.416, 2.427, 2.439], "mean_distance_from_N_to_its_4_nearest_Y_Å": [2.346, 2.353, 2.359, 2.369, 2.378]}, "charge_0": {"plane": ["(0 0 1)", "(0 0 1)", null, "(1 0 0)", "(1 0 0)"], "change_in_formation_energy_meV": [62, 33, 0, -42, -86], "mean_distance_from_N_to_its_4_nearest_Y_Å": [2.224, 2.231, 2.238, 2.242, 2.248], "mean_distance_from_F_to_its_4_nearest_Y_Å": [2.387, 2.397, 2.408, 2.419, 2.432]}, "(+3/+1)_above_the_valence_band_eV": [1.528, 1.517, 1.506, 1.521, 1.53], "(+1/0)_between_different_centres_above_the_valence_band_eV": [2.14, 2.133, 2.126, 2.123, 2.115]}, "uniaxial_stress_along_[1 1 0]_unless_another_is_named": {"strain_%": [-1.0, 0.0, 1.0], "stress_GPa": [-1.86, 0.0, 1.8], "volume_change_per_unit_strain": 0.41, "band_gap_eV": [5.696, 5.685, 5.658], "rise_of_the_valence_top_beyond_its_mean_slope_meV": [5, 0, 8], "charge_+3": {"direction": ["[1 -1 0]", null, "[0 1 1]"], "change_in_formation_energy_meV": [-29, 0, -44], "the_same_at_the_conduction_band_meV": [3, 0, -126], "mean_distance_from_F_to_its_4_nearest_Y_Å": [2.401, 2.407, 2.415], "mean_distance_from_N_to_its_1_nearest_O_Å": [1.366, 1.365, 1.366]}, "charge_+1": {"direction": ["[1 -1 0]", null, "[0 1 1]"], "change_in_formation_energy_meV": [4, 0, -31], "the_same_at_the_conduction_band_meV": [15, 0, -58], "mean_distance_from_F_to_its_4_nearest_Y_Å": [2.409, 2.416, 2.422], "mean_distance_from_N_to_its_4_nearest_Y_Å": [2.356, 2.359, 2.365]}, "charge_0": {"direction": ["[1 0 -1]", null, "[1 0 1]"], "change_in_formation_energy_meV": [-1, 0, -31], "mean_distance_from_N_to_its_4_nearest_Y_Å": [2.237, 2.238, 2.243], "mean_distance_from_F_to_its_4_nearest_Y_Å": [2.403, 2.408, 2.41]}, "(+3/+1)_above_the_valence_band_eV": [1.523, 1.506, 1.513], "(+1/0)_between_different_centres_above_the_valence_band_eV": [2.121, 2.126, 2.126]}}, "run_times": ["HSE06 relaxation and search for lower states of the perfect supercell, in the DFT code (160 atoms): 39 s on one H200.", "HSE06 relaxation and search for lower states, in the DFT code, 3 runs (160 atoms): 48 to 51 s each on one H100.", "HSE06 relaxations and searches for lower states under strain of the perfect supercell, in the DFT code, 6 runs (160 atoms): 62 to 134 s each on one H200.", "HSE06 relaxations and searches for lower states under strain of the perfect supercell, in the DFT code, 2 runs (160 atoms): 72 to 123 s each on one H100.", "HSE06 relaxations and searches for lower states under strain, in the DFT code, 3 runs (160 atoms): 266 to 413 s each on one H100.", "DD-r²SCAN relaxation and search for lower states of the perfect supercell, in the DFT code (160 atoms): 51 s on one H200.", "DD-r²SCAN relaxation and search for lower states, in the DFT code, 3 runs (160 atoms): 57 to 73 s each on one H100.", "r²SCAN relaxation and search for lower states of the perfect supercell, in the DFT code (160 atoms): 117 s on 16 vCPUs (AMD EPYC).", "r²SCAN relaxation and search for lower states, in the DFT code, 3 runs (160 atoms): 256 to 514 s each on 16 vCPUs (AMD EPYC, Intel Xeon)."]}